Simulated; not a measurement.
{"material": "Fm-3m ThN(111) on R-3m Al₄C₃(0001)", "family": "metals on semiconductors and insulators", "design": {"substrate": "Al4C3", "film": "ThN", "fit": 1}, "method": "One abrupt interface between two stoichiometric slabs in vacuum, at 0 K, with the film strained to the substrate. Indices are on the axes of each space group's standard setting. Each crystal was relaxed beforehand in r²SCAN+rVV10 in VASP. The learned potential PET-MAD ranked its faces and endings, and with D3 chose the arrangement, and but for magnetic metals and some other magnets set the film's thinning and inner displacements and each slab's far face, which DFT holds as they are. r²SCAN+rVV10 in our DFT code (PAW, 480 eV, dipole correction) relaxed up to 6 Å on each side of the interface, and the same atoms of each slab alone, for up to three pairs of endings. The values are those of the pair with the highest work of separation less the cost of its two cuts, which is the potential's less what the bare slabs gain in DFT. Band edges are those of the unstrained bulk crystals in HSE06, plus any spin–orbit shift from r²SCAN in VASP, lined up by the atoms' potentials in each slab's middle, and followed to the interface along any field there.", "check_against_measurements": {"summary": "The barriers were compared with published measurements on 249 pairs, whatever face was measured and with a pair's two barriers related by its measured gap, and were 0.45 eV off for electrons and 0.53 for holes (root mean square), with the largest misses on wide gaps. Their differences between two substrates under one metal beat predicting none, though for electrons only narrowly without the gaps of over 5 eV, but those between two metals on one substrate didn't: they were 0.44 eV off against 0.38, though 70% of those measured at 0.2 eV or more had the right sign. The works were compared with those of 62 pairs, mostly from liquid drops on ceramics or glass and then raised by 28% (the median by which the solid metals' calculated surface energies exceed their liquids' measured surface tensions), and were 0.76 J/m² too high on average, most of all on nitrides, SiC and diamond, and their differences were worse than predicting none (1.04 against 0.54 J/m²). The dipole is unchecked. Where two metals' barriers were calculated to differ by 0.65 eV or more, the measured difference was typically a third of that, so a ranking of metals is the calculation's, and may not hold in real contacts. The 25 electron barriers that were calculated at 0.6 eV or less, with 1.5 eV or more for holes, were 0.5 eV too low on average. About a fifth of the library was added after this comparison: most of its magnets, ordered alloys and semimetals, every crystal of over 24 atoms, and those with Pr, Nd or a noble gas. Eleven electron barriers with those metals, seven of them Cr's, were then 0.77 eV off, or 0.43 without Cr on BN, which was 2.2 eV too low. Three more were stopped unfinished.", "properties": {"electron barrier": {"bar": "missed, with an error in a change of substrate of 0.63 eV, against a bar of 0.40 and 1.31 for predicting no change", "least_change_taken_as_resolved": "0.65 eV"}, "hole barrier": {"bar": "missed, with an error in a change of substrate of 0.80 eV, against a bar of 0.40 and 1.71 for predicting no change", "least_change_taken_as_resolved": "0.8 eV"}}, "failed": {"a barrier's change between two metals on one substrate": "an error of 0.44 eV, against a bar of 0.40 and 0.38 for predicting no change", "work of separation": "an error in a change of 1.04 J/m², against a bar of 0.45 and 0.54 for predicting no change"}}, "known_limit": "Against measurements of liquid metals on crystals with a gap, this method's works of separation did worse than predicting no change. They are those of ideal, clean faces, and can be many times the measured ones, above all on diamond, SiC and nitrides. Our DFT code often warns that a k-mesh, which is shifted off Γ, lacks the crystal's symmetry. For 107 bulk crystals with that warning, the HSE06 gaps were within 0.1 eV of VASP's. Its effect on the slabs is untested.", "warnings": ["Nothing tests how far the two crystals would react in time, or whether this interface could be grown. Other faces, endings or oxygen contents can give very different values."], "substrate": {"formula": "Al4C3", "space_group": "R-3m", "lattice_lengths_A": [3.33, 3.33, 24.898], "face": "(0001)", "cells_in_the_ending": 1, "outer_planes_before_relaxing": "Al, C at 0.3 Å, Al at 2.2 Å", "on_the_relaxed_bare_face": "each element's outermost atom lies at a depth of 0.0 Å for Al and 0.2 Å for C", "hse06_gap_eV": 2.14, "r2scan_rvv10_gap_without_spin_orbit_coupling_eV": 1.67, "spin_orbit_coupling_included": false, "bare_ionisation_energy_eV": 4.65, "bare_electron_affinity_eV": 2.5}, "film": {"formula": "ThN", "space_group": "Fm-3m", "lattice_lengths_A": [5.16, 5.16, 5.16], "face": "(111)", "cells_in_the_ending": 1, "outer_planes_before_relaxing": "Th, N at 1.5 Å, Th at 3.0 Å", "on_the_relaxed_bare_face": "each element's outermost atom lies at a depth of 0.0 Å for Th and 1.3 Å for N", "note": "The lattice lengths are the unstrained crystal's, and the bare levels the strained film's.", "bare_work_function_eV": 3.72}, "fit": "7 cells of ThN(111) on 9 of Al₄C₃(0001), with [12-3] along [1-210], in 86.5 Å² and 245 atoms; the film is strained by +3.5% and +3.5% in the plane and −3.4% along its normal", "values": {"electron_barrier_eV": 0.41, "hole_barrier_eV": 1.73, "work_of_separation_J_per_m2": 1.45, "shortest_distance_across_A": 2.74, "interface_dipole_eV": 0.8}, "standard_errors": {}, "definitions": {"electron_barrier_eV": "The substrate's conduction edge less the Fermi level.", "hole_barrier_eV": "The Fermi level less the substrate's valence edge.", "work_of_separation_J_per_m2": "The energy to part the interface into two relaxed slabs, with the film still strained.", "shortest_distance_across_A": "The shortest distance between an atom of the substrate and one of the film.", "interface_dipole_eV": "How far joining raises the film's levels against the substrate's, from where a common vacuum level puts them."}, "search": ["the learned potential PET-MAD, with D3's dispersion, relaxed 32 placings of 2 pairs of endings, and has a work of separation of 1.68 J/m² for this one", "Al₄C₃ ends, before relaxing and in one cell of its face, in Al, C at 0.3 Å, Al at 2.2 Å", "ThN ends, before relaxing and in one cell of its face, in Th, N at 1.5 Å, Th at 3.0 Å"], "other_endings": ["in the same DFT with ThN ending in N, Th at 1.5 Å, N at 3.0 Å, which ranks 0.45 J/m² behind: electron barrier 0.97 eV, hole barrier 1.17 eV, dipole +0.27 eV and work of separation 0.94 J/m², with a bare work function of 3.75 eV for ThN and N–Al nearest across (its joined cell's furthest atom, of Th, moved 1.29 Å; less sure, for a rearranged joined cell, the start of a reaction or of mixing and a slab that may have changed form)"], "bonding": "shortest distance across 2.74 Å (Th–C, the film's atom first); contacts within 1.17 times their covalent radii and 0.7 Å of both atoms' shortest: Th–C 8.1 per nm² at 2.74–3.11 Å, Th–Al 23.1 per nm² at 2.98–3.66 Å", "structure": {"cell_A": [[9.991, 0.0, 0.0], [-4.996, 8.653, 0.0], [0.0, 0.0, 48.0]], "symbols": "Al C Al C Al C Al Al C Al C Al C Al Al C Al C Al C Al Al C Al C Al C Al Al C Al C Al C Al Al C Al C Al C Al Al C Al C Al C Al Al C Al C Al C Al Al C Al C Al C Al Al C Al C Al C Al Al C Al C Al C Al Al C Al C Al C Al Al C Al C Al C Al Al C Al C Al C Al Al C Al C Al C Al Al C Al C Al C Al Al C Al C Al C Al Al C Al C Al C Al Al C Al C Al C Al Al C Al C Al C Al Al C Al C Al C Al Al C Al C Al C Al Al C Al C Al C Al Al C Al C Al C Al Al C Al C Al C Al Al C Al C Al C Al Al C Al C Al C Al N Th N Th N Th N Th N Th N Th N Th N Th N Th N Th N Th N Th N Th N Th N Th N Th N Th N Th N Th N Th N Th N Th N Th N Th N Th N Th N Th N Th", "substrate_atoms": 189, "positions_from_the_learned_potential_A": [[-0.0, 1.92, 6.61], [4.99, 8.65, 6.85], [5.0, 8.65, 8.79], [-0.0, 1.92, 9.8], [1.67, 0.96, 10.78], [1.67, 0.96, 12.69], [-0.0, 1.92, 13.03], [1.67, 0.96, 14.85], [0.0, 1.92, 15.18], [0.0, 1.92, 17.1], [1.67, 0.96, 18.09], [1.67, 2.88, 19.08], [1.67, 2.88, 20.99], [1.67, 0.96, 21.33], [3.33, 0.0, 23.15], [1.67, 0.96, 23.48], [1.63, 1.0, 25.38], [0.01, 0.05, 26.39], [-0.02, 2.04, 27.34], [0.01, 2.16, 29.27], [8.22, 2.95, 29.59], [-1.67, 4.8, 6.61], [8.32, 2.88, 6.85], [8.33, 2.88, 8.79], [-1.67, 4.8, 9.8], [0.0, 3.84, 10.78], [-0.0, 3.85, 12.69], [-1.67, 4.81, 13.03], [-0.0, 3.85, 14.85], [-1.67, 4.81, 15.18], [-1.67, 4.81, 17.1], [-0.0, 3.85, 18.09], [-0.0, 5.77, 19.08], [-0.0, 5.77, 20.99], [-0.0, 3.85, 21.33], [1.67, 2.88, 23.15], [0.0, 3.85, 23.48], [0.02, 3.88, 25.37], [8.3, 2.89, 26.37], [-1.68, 4.77, 27.3], [-1.88, 4.85, 29.21], [6.47, 5.83, 29.07], [-3.33, 7.69, 6.61], [6.66, 5.76, 6.85], [6.66, 5.76, 8.79], [-3.33, 7.69, 9.8], [-1.66, 6.73, 10.78], [-1.67, 6.73, 12.69], [-3.33, 7.69, 13.03], [-1.67, 6.73, 14.85], [-3.33, 7.69, 15.18], [-3.33, 7.69, 17.1], [-1.67, 6.73, 18.09], [-1.67, 8.65, 19.08], [-1.67, 8.65, 20.99], [-1.67, 6.73, 21.33], [-0.0, 5.77, 23.15], [-1.67, 6.73, 23.48], [-1.65, 6.75, 25.4], [6.6, 5.79, 26.49], [-3.38, 7.78, 27.31], [-3.29, 7.74, 29.34], [0.14, 0.26, 29.43], [3.33, 1.92, 6.61], [-1.67, 8.65, 6.85], [-1.66, 8.65, 8.79], [3.33, 1.92, 9.8], [5.0, 0.96, 10.78], [5.0, 0.96, 12.69], [3.33, 1.92, 13.03], [5.0, 0.96, 14.85], [3.33, 1.92, 15.18], [3.33, 1.92, 17.1], [5.0, 0.96, 18.09], [5.0, 2.88, 19.08], [5.0, 2.88, 20.99], [5.0, 0.96, 21.33], [6.66, 0.0, 23.15], [5.0, 0.96, 23.48], [5.01, 0.94, 25.39], [-1.64, 8.63, 26.48], [3.35, 1.94, 27.33], [3.38, 1.79, 29.27], [1.81, 2.85, 29.55], [1.66, 4.8, 6.61], [1.66, 2.88, 6.85], [1.67, 2.88, 8.79], [1.67, 4.8, 9.8], [3.33, 3.84, 10.78], [3.33, 3.85, 12.69], [1.67, 4.81, 13.03], [3.33, 3.85, 14.85], [1.67, 4.81, 15.18], [1.67, 4.81, 17.1], [3.33, 3.85, 18.09], [3.33, 5.77, 19.08], [3.33, 5.77, 20.99], [3.33, 3.85, 21.33], [5.0, 2.88, 23.15], [3.33, 3.85, 23.48], [3.28, 3.85, 25.37], [1.67, 2.92, 26.41], [1.67, 4.81, 27.44], [1.67, 4.82, 29.48], [-0.15, 5.6, 29.53], [-0.0, 7.69, 6.61], [-0.0, 5.76, 6.85], [0.0, 5.76, 8.79], [-0.0, 7.69, 9.8], [1.67, 6.73, 10.78], [1.67, 6.73, 12.69], [-0.0, 7.69, 13.03], [1.67, 6.73, 14.85], [0.0, 7.69, 15.18], [0.0, 7.69, 17.1], [1.67, 6.73, 18.09], [1.67, 8.65, 19.08], [1.67, 8.65, 20.99], [1.67, 6.73, 21.33], [3.33, 5.77, 23.15], [1.67, 6.73, 23.48], [1.71, 6.7, 25.37], [0.02, 5.74, 26.41], [0.17, 7.59, 27.35], [0.14, 7.54, 29.3], [-1.52, 8.51, 29.12], [6.66, 1.92, 6.61], [1.66, 8.65, 6.85], [1.67, 8.65, 8.79], [6.66, 1.92, 9.8], [8.33, 0.96, 10.78], [8.33, 0.96, 12.69], [6.66, 1.92, 13.03], [8.33, 0.96, 14.85], [6.66, 1.92, 15.18], [6.66, 1.92, 17.1], [8.33, 0.96, 18.09], [8.33, 2.88, 19.08], [8.33, 2.88, 20.99], [8.33, 0.96, 21.33], [9.99, 0.0, 23.15], [8.33, 0.96, 23.48], [8.33, 0.98, 25.37], [1.7, 8.64, 26.39], [6.67, 1.89, 27.39], [6.65, 1.85, 29.33], [5.0, 2.81, 29.57], [4.99, 4.8, 6.61], [4.99, 2.88, 6.85], [5.0, 2.88, 8.79], [5.0, 4.8, 9.8], [6.66, 3.84, 10.78], [6.66, 3.85, 12.69], [5.0, 4.81, 13.03], [6.66, 3.85, 14.85], [5.0, 4.81, 15.18], [5.0, 4.81, 17.1], [6.66, 3.85, 18.09], [6.66, 5.77, 19.08], [6.66, 5.77, 20.99], [6.66, 3.85, 21.33], [8.33, 2.88, 23.15], [6.66, 3.85, 23.48], [6.62, 3.82, 25.39], [4.98, 2.87, 26.39], [4.84, 4.72, 27.36], [4.86, 4.77, 29.34], [3.29, 5.94, 29.58], [3.33, 7.69, 6.61], [3.33, 5.76, 6.85], [3.33, 5.76, 8.79], [3.33, 7.69, 9.8], [5.0, 6.73, 10.78], [5.0, 6.73, 12.69], [3.33, 7.69, 13.03], [5.0, 6.73, 14.85], [3.33, 7.69, 15.18], [3.33, 7.69, 17.1], [5.0, 6.73, 18.09], [5.0, 8.65, 19.08], [5.0, 8.65, 20.99], [5.0, 6.73, 21.33], [6.66, 5.77, 23.15], [5.0, 6.73, 23.48], [4.99, 6.71, 25.39], [3.31, 5.77, 26.42], [3.38, 7.74, 27.35], [3.52, 7.82, 29.26], [1.78, 8.59, 29.62], [1.52, 4.65, 41.39], [3.67, 4.24, 40.73], [2.26, 2.59, 38.86], [1.53, 4.65, 37.69], [3.69, 4.23, 36.29], [2.25, 2.59, 34.8], [1.54, 4.65, 33.44], [3.65, 4.21, 31.98], [-1.33, 7.12, 41.39], [0.81, 6.72, 40.73], [-0.6, 5.06, 38.86], [-1.32, 7.12, 37.69], [0.85, 6.72, 36.29], [-0.6, 5.07, 34.79], [-1.35, 7.13, 33.36], [0.87, 6.74, 32.04], [7.95, 3.42, 41.39], [0.1, 3.01, 40.73], [8.68, 1.35, 38.86], [7.96, 3.41, 37.69], [0.11, 3.02, 36.29], [8.69, 1.34, 34.83], [7.98, 3.49, 33.5], [0.12, 2.96, 32.02], [0.81, 0.94, 41.39], [2.95, 0.54, 40.73], [-3.45, 7.53, 38.86], [0.82, 0.94, 37.69], [2.96, 0.51, 36.28], [-3.45, 7.52, 34.76], [0.85, 0.9, 33.44], [2.9, 0.67, 31.95], [5.09, 5.89, 41.39], [-2.76, 5.48, 40.73], [5.82, 3.83, 38.86], [5.1, 5.89, 37.69], [-2.74, 5.48, 36.27], [5.82, 3.85, 34.8], [5.17, 5.85, 33.38], [-2.6, 5.39, 31.92], [4.38, 2.18, 41.39], [6.52, 1.77, 40.73], [5.11, 0.12, 38.86], [4.39, 2.18, 37.69], [6.53, 1.76, 36.28], [5.09, 0.12, 34.8], [4.35, 2.16, 33.47], [6.59, 1.82, 32.13], [2.24, 8.36, 41.39], [4.38, 7.95, 40.73], [2.97, 6.3, 38.86], [2.25, 8.36, 37.69], [4.42, 7.94, 36.28], [2.96, 6.28, 34.81], [2.27, 8.35, 33.53], [4.24, 7.84, 32.06]], "relaxed_positions_A": [[-0.0, 1.92, 6.61], [4.99, 8.65, 6.85], [5.0, 8.65, 8.79], [0.0, 1.92, 9.8], [1.67, 0.96, 10.78], [1.67, 0.96, 12.69], [0.0, 1.92, 13.03], [1.67, 0.96, 14.85], [0.0, 1.92, 15.18], [0.0, 1.92, 17.1], [1.67, 0.96, 18.09], [1.67, 2.88, 19.08], [1.67, 2.88, 20.99], [1.67, 0.96, 21.33], [3.33, 0.0, 23.15], [1.67, 0.96, 23.48], [1.63, 0.99, 25.39], [0.01, 0.04, 26.38], [-0.01, 2.05, 27.41], [0.03, 2.12, 29.35], [8.26, 2.94, 29.7], [-1.67, 4.8, 6.61], [8.32, 2.88, 6.85], [8.33, 2.88, 8.79], [-1.67, 4.8, 9.8], [0.0, 3.84, 10.78], [0.0, 3.85, 12.69], [-1.67, 4.81, 13.03], [0.0, 3.85, 14.85], [-1.67, 4.81, 15.18], [-1.67, 4.81, 17.1], [0.0, 3.85, 18.09], [0.0, 5.77, 19.08], [0.0, 5.77, 20.99], [0.0, 3.85, 21.33], [1.67, 2.88, 23.15], [0.0, 3.85, 23.48], [0.02, 3.87, 25.39], [8.31, 2.89, 26.38], [-1.68, 4.77, 27.34], [-1.85, 4.83, 29.25], [6.5, 5.8, 29.16], [-3.33, 7.69, 6.61], [6.66, 5.76, 6.85], [6.66, 5.76, 8.79], [-3.33, 7.69, 9.8], [-1.66, 6.73, 10.78], [-1.67, 6.73, 12.69], [-3.33, 7.69, 13.03], [-1.67, 6.73, 14.85], [-3.33, 7.69, 15.18], [-3.33, 7.69, 17.1], [-1.67, 6.73, 18.09], [-1.67, 8.65, 19.08], [-1.67, 8.65, 20.99], [-1.67, 6.73, 21.33], [0.0, 5.77, 23.15], [-1.67, 6.73, 23.48], [-1.64, 6.75, 25.41], [6.61, 5.77, 26.43], [-3.37, 7.73, 27.3], [-3.3, 7.71, 29.28], [0.12, 0.19, 29.43], [3.33, 1.92, 6.61], [-1.67, 8.65, 6.85], [-1.66, 8.65, 8.79], [3.33, 1.92, 9.8], [5.0, 0.96, 10.78], [5.0, 0.96, 12.69], [3.33, 1.92, 13.03], [5.0, 0.96, 14.85], [3.33, 1.92, 15.18], [3.33, 1.92, 17.1], [5.0, 0.96, 18.09], [5.0, 2.88, 19.08], [5.0, 2.88, 20.99], [5.0, 0.96, 21.33], [6.66, 0.0, 23.15], [5.0, 0.96, 23.48], [5.01, 0.93, 25.41], [-1.65, 8.62, 26.42], [3.34, 1.93, 27.34], [3.37, 1.78, 29.24], [1.83, 2.87, 29.68], [1.66, 4.8, 6.61], [1.66, 2.88, 6.85], [1.67, 2.88, 8.79], [1.67, 4.8, 9.8], [3.33, 3.84, 10.78], [3.33, 3.85, 12.69], [1.67, 4.81, 13.03], [3.33, 3.85, 14.85], [1.67, 4.81, 15.18], [1.67, 4.81, 17.1], [3.33, 3.85, 18.09], [3.33, 5.77, 19.08], [3.33, 5.77, 20.99], [3.33, 3.85, 21.33], [5.0, 2.88, 23.15], [3.33, 3.85, 23.48], [3.29, 3.85, 25.38], [1.67, 2.9, 26.38], [1.67, 4.81, 27.46], [1.67, 4.82, 29.4], [-0.13, 5.59, 29.65], [-0.0, 7.69, 6.61], [-0.0, 5.76, 6.85], [0.0, 5.76, 8.79], [0.0, 7.69, 9.8], [1.67, 6.73, 10.78], [1.67, 6.73, 12.69], [0.0, 7.69, 13.03], [1.67, 6.73, 14.85], [0.0, 7.69, 15.18], [0.0, 7.69, 17.1], [1.67, 6.73, 18.09], [1.67, 8.65, 19.08], [1.67, 8.65, 20.99], [1.67, 6.73, 21.33], [3.33, 5.77, 23.15], [1.67, 6.73, 23.48], [1.7, 6.7, 25.39], [0.02, 5.75, 26.38], [0.16, 7.58, 27.41], [0.09, 7.55, 29.37], [-1.56, 8.53, 29.16], [6.66, 1.92, 6.61], [1.66, 8.65, 6.85], [1.67, 8.65, 8.79], [6.66, 1.92, 9.8], [8.33, 0.96, 10.78], [8.33, 0.96, 12.69], [6.66, 1.92, 13.03], [8.33, 0.96, 14.85], [6.66, 1.92, 15.18], [6.66, 1.92, 17.1], [8.33, 0.96, 18.09], [8.33, 2.88, 19.08], [8.33, 2.88, 20.99], [8.33, 0.96, 21.33], [9.99, 0.0, 23.15], [8.33, 0.96, 23.48], [8.34, 0.98, 25.4], [1.69, 8.64, 26.4], [6.66, 1.89, 27.46], [6.65, 1.87, 29.41], [4.96, 2.82, 29.69], [4.99, 4.8, 6.61], [4.99, 2.88, 6.85], [5.0, 2.88, 8.79], [5.0, 4.8, 9.8], [6.66, 3.84, 10.78], [6.66, 3.85, 12.69], [5.0, 4.81, 13.03], [6.66, 3.85, 14.85], [5.0, 4.81, 15.18], [5.0, 4.81, 17.1], [6.66, 3.85, 18.09], [6.66, 5.77, 19.08], [6.66, 5.77, 20.99], [6.66, 3.85, 21.33], [8.33, 2.88, 23.15], [6.66, 3.85, 23.48], [6.63, 3.83, 25.41], [4.98, 2.87, 26.39], [4.85, 4.72, 27.41], [4.88, 4.78, 29.37], [3.29, 5.92, 29.71], [3.33, 7.69, 6.61], [3.33, 5.76, 6.85], [3.33, 5.76, 8.79], [3.33, 7.69, 9.8], [5.0, 6.73, 10.78], [5.0, 6.73, 12.69], [3.33, 7.69, 13.03], [5.0, 6.73, 14.85], [3.33, 7.69, 15.18], [3.33, 7.69, 17.1], [5.0, 6.73, 18.09], [5.0, 8.65, 19.08], [5.0, 8.65, 20.99], [5.0, 6.73, 21.33], [6.66, 5.77, 23.15], [5.0, 6.73, 23.48], [4.99, 6.69, 25.4], [3.32, 5.76, 26.39], [3.37, 7.73, 27.39], [3.5, 7.81, 29.3], [1.75, 8.58, 29.72], [1.57, 4.65, 41.58], [3.71, 4.24, 40.93], [2.3, 2.59, 39.06], [1.58, 4.65, 37.89], [3.71, 4.21, 36.53], [2.31, 2.59, 34.98], [1.55, 4.62, 33.55], [3.7, 4.27, 32.2], [-1.28, 7.12, 41.58], [0.86, 6.71, 40.93], [-0.55, 5.06, 39.06], [-1.28, 7.12, 37.89], [0.88, 6.73, 36.5], [-0.54, 5.05, 34.97], [-1.38, 7.09, 33.43], [0.92, 6.71, 32.2], [7.99, 3.41, 41.58], [0.14, 3.01, 40.93], [8.72, 1.35, 39.06], [8.0, 3.41, 37.89], [0.15, 2.99, 36.51], [8.71, 1.37, 34.96], [7.97, 3.51, 33.6], [0.18, 2.89, 32.16], [0.86, 0.94, 41.58], [3.0, 0.53, 40.93], [-3.41, 7.53, 39.06], [0.86, 0.94, 37.89], [2.99, 0.52, 36.48], [-3.41, 7.52, 34.89], [0.96, 0.88, 33.54], [3.05, 0.74, 32.01], [5.14, 5.89, 41.58], [-2.71, 5.48, 40.93], [5.87, 3.82, 39.06], [5.15, 5.88, 37.89], [-2.69, 5.48, 36.48], [5.85, 3.86, 34.96], [5.26, 5.96, 33.44], [-2.55, 5.32, 32.01], [4.42, 2.18, 41.58], [6.57, 1.77, 40.93], [5.16, 0.11, 39.06], [4.43, 2.17, 37.89], [6.58, 1.75, 36.49], [5.14, 0.11, 34.95], [4.41, 2.12, 33.6], [6.58, 1.82, 32.15], [2.28, 8.36, 41.58], [4.43, 7.95, 40.93], [3.02, 6.3, 39.06], [2.29, 8.35, 37.89], [4.43, 7.98, 36.48], [3.01, 6.28, 35.0], [2.3, 8.39, 33.66], [4.19, 7.88, 32.12]], "largest_force_eV_per_A": 0.071}, "run_times": ["structure search with the learned potential PET-MAD and D3 (245 atoms): 660 s on 16 vCPUs (AMD EPYC).", "r²SCAN+rVV10 potentials and edges of a bulk crystal in our DFT code (7 atoms): 5 s on 16 vCPUs (AMD EPYC).", "HSE06 band edges of a bulk crystal in our DFT code (7 atoms): 17 s on 16 vCPUs (AMD EPYC).", "r²SCAN+rVV10 relaxation of a slab in our DFT code, 3 runs (189 to 245 atoms): 68 to 1,115 s each on 16 vCPUs (AMD EPYC).", "r²SCAN+rVV10 single point of a slab in our DFT code, 3 runs (189 to 245 atoms): 103 to 1,229 s each on 16 vCPUs (AMD EPYC, Intel Xeon).", "r²SCAN+rVV10 relaxation of a slab in our DFT code, 2 runs (56 atoms): 161 to 276 s each on 16 vCPUs (AMD EPYC).", "r²SCAN+rVV10 single point of a slab in our DFT code, 2 runs (56 atoms): 116 to 187 s each on 16 vCPUs (AMD EPYC)."]}